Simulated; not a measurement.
{"material": "Pnma Mg₂SiO₄(100) on Pmn2₁ Cu₃AsS₄(110)", "family": "junctions of semiconductors and insulators", "design": {"substrate": "Cu3AsS4", "film": "Mg2SiO4", "fit": 1}, "method": "One abrupt interface between two stoichiometric slabs in vacuum, at 0 K, with the film strained to the substrate. Indices are on the axes of each space group's standard setting. Each crystal was relaxed beforehand in r²SCAN+rVV10 in VASP. The learned potential PET-MAD ranked its faces and endings, and with D3 chose the arrangement, and but for magnetic metals and some other magnets set the film's thinning and inner displacements and each slab's far face, which DFT holds as they are. r²SCAN+rVV10 in our DFT code (PAW, 480 eV, dipole correction) relaxed up to 6 Å on each side of the interface, and the same atoms of each slab alone, for up to three pairs of endings. The values are those of the pair with the highest work of separation less the cost of its two cuts, which is the potential's less what the bare slabs gain in DFT. Band edges are those of the unstrained bulk crystals in HSE06, plus any spin–orbit shift from r²SCAN in VASP, lined up by the atoms' potentials in each slab's middle, and followed to the interface along any field there.", "check_against_measurements": {"summary": "The valence offsets were compared with published measurements on 103 pairs, whatever face was measured, and the conduction offsets on 40, many of them derived from measured gaps. They were 0.91 and 0.93 eV off (root mean square). Half of the valence offsets were within 0.38 eV, but 19 missed by over 1 eV, and the worst by 3.9 eV. Sorted afterwards, those with a face that is said to be made neutral by a partly filled plane, or with a warning of a field, did no better than predicting no change, and those with a gap of over 6 eV were about 1.2 eV off. The work and the dipole are unchecked. About a fifth of the library was added after this comparison: most of its magnets, ordered alloys and semimetals, every crystal of over 24 atoms, and those with Pr, Nd or a noble gas.", "properties": {"valence offset": {"bar": "missed, with a mean error in a change of 0.92 eV, against a bar of 0.35 and 1.76 for predicting no change", "least_change_taken_as_resolved": "0.95 eV"}, "conduction offset": {"bar": "missed, with a mean error in a change of 0.70 eV, against a bar of 0.35 and 1.42 for predicting no change", "least_change_taken_as_resolved": "0.95 eV"}}}, "warnings": ["Only those faces of Mg₂SiO₄ that have small cells were tried, so it may have one of lower energy.", "Nothing tests how far the two crystals would react in time, or whether this interface could be grown. Other faces, endings or oxygen contents can give very different values."], "substrate": {"formula": "Cu3AsS4", "space_group": "Pmn2_1", "lattice_lengths_A": [7.335, 6.383, 6.107], "face": "(110)", "cells_in_the_ending": 1, "outer_planes_before_relaxing": "CuS, CuS at 0.4 Å, CuS at 1.2 Å, AsS at 1.6 Å", "on_the_relaxed_bare_face": "each element's outermost atom lies at a depth of 0.0 Å for S, 0.7 Å for Cu and 1.6 Å for As", "hse06_gap_eV": 0.97, "r2scan_rvv10_gap_without_spin_orbit_coupling_eV": 0.2, "spin_orbit_coupling_included": true, "bare_ionisation_energy_eV": 5.48, "bare_electron_affinity_eV": 4.51}, "film": {"formula": "Mg2SiO4", "space_group": "Pnma", "lattice_lengths_A": [10.116, 5.941, 4.739], "face": "(100)", "cells_in_the_ending": 1, "outer_planes_before_relaxing": "Mg, O₂ at 0.6 Å, SiO at 1.3 Å, O at 1.7 Å", "on_the_relaxed_bare_face": "each element's outermost atom lies at a depth of 0.0 Å for Mg, 0.1 Å for O and 0.8 Å for Si", "note": "The lattice lengths are the unstrained crystal's, and the bare levels the strained film's.", "hse06_gap_eV": 6.78, "r2scan_rvv10_gap_without_spin_orbit_coupling_eV": 5.67, "spin_orbit_coupling_included": false, "bare_ionisation_energy_eV": 6.94, "bare_electron_affinity_eV": 0.16}, "fit": "2 cells of Mg₂SiO₄(100) on 1 of Cu₃AsS₄(110), with [010] along [001], in 59.4 Å² and 192 atoms; the film is strained by +2.8% and +2.6% in the plane and −1.7% along its normal", "values": {"valence_offset_eV": -1.83, "conduction_offset_eV": 3.99, "work_of_separation_J_per_m2": 0.45, "shortest_distance_across_A": 2.08, "interface_dipole_eV": -0.37, "alignment": "straddling (type I), with the lower conduction edge in Cu₃AsS₄ and the higher valence edge in Cu₃AsS₄"}, "standard_errors": {}, "definitions": {"valence_offset_eV": "The film's valence edge less the substrate's.", "conduction_offset_eV": "The film's conduction edge less the substrate's.", "work_of_separation_J_per_m2": "The energy to part the interface into two relaxed slabs, with the film still strained.", "shortest_distance_across_A": "The shortest distance between an atom of the substrate and one of the film.", "interface_dipole_eV": "How far joining raises the film's levels against the substrate's, from where a common vacuum level puts them."}, "search": ["the learned potential PET-MAD, with D3's dispersion, relaxed 32 placings, and has a work of separation of 0.55 J/m² for this one", "Cu₃AsS₄ ends, before relaxing and in one cell of its face, in CuS, CuS at 0.4 Å, CuS at 1.2 Å, AsS at 1.6 Å", "Mg₂SiO₄ ends, before relaxing and in one cell of its face, in Mg, O₂ at 0.6 Å, SiO at 1.3 Å, O at 1.7 Å"], "other_endings": [], "bonding": "shortest distance across 2.08 Å (O–Cu, the film's atom first); contacts within 1.17 times their covalent radii and 0.7 Å of both atoms' shortest: O–Cu 1.7 per nm² at 2.08 Å, Mg–S 3.4 per nm² at 2.71–2.73 Å", "structure": {"cell_A": [[6.107, 0.0, 0.0], [0.0, 9.723, 0.0], [0.0, 0.0, 57.6]], "symbols": "Cu S S Cu Cu S As S S As S Cu Cu S S Cu Cu S S Cu Cu S As S S As S Cu Cu S S Cu Cu S S Cu Cu S As S S As S Cu Cu S S Cu Cu S S Cu Cu S As S S As S Cu Cu S S Cu Cu S S Cu Cu S As S S As S Cu Cu S S Cu Mg O O Si O O Mg Mg O O Si O O Mg Mg O O Si O O Mg Mg O O Si O O Mg Mg O O Si O O Mg Mg O O Si O O Mg Mg O O Si O O Mg Mg O O Si O O Mg Mg O O Si O O Mg Mg O O Si O O Mg Mg O O Si O O Mg Mg O O Si O O Mg Mg O O Si O O Mg Mg O O Si O O Mg Mg O O Si O O Mg Mg O O Si O O Mg", "substrate_atoms": 80, "positions_from_the_learned_potential_A": [[5.86, 2.41, 7.66], [3.78, 2.03, 7.0], [0.77, 4.37, 7.47], [2.85, 3.8, 7.96], [5.82, 8.49, 8.84], [3.76, 8.4, 8.13], [3.04, 0.7, 8.6], [0.78, 0.65, 8.5], [3.89, 5.04, 9.44], [0.02, 4.95, 9.46], [0.86, 6.98, 9.92], [3.12, 7.12, 9.87], [6.07, 1.44, 10.5], [3.8, 1.43, 10.62], [0.76, 3.53, 11.01], [3.04, 3.56, 10.98], [6.1, 7.72, 11.9], [3.85, 7.72, 11.91], [0.75, 0.12, 12.22], [3.01, 0.06, 12.25], [6.06, 4.27, 13.01], [3.81, 4.24, 13.07], [3.06, 6.32, 13.46], [0.82, 6.31, 13.48], [3.87, 0.81, 14.21], [0.0, 0.79, 14.23], [0.75, 2.87, 14.62], [3.01, 2.85, 14.68], [6.06, 7.05, 15.43], [3.81, 7.0, 15.47], [0.78, 9.14, 15.81], [3.05, 9.14, 15.81], [6.1, 3.51, 16.69], [3.83, 3.51, 16.7], [0.75, 5.65, 17.04], [3.01, 5.6, 17.07], [6.06, 0.08, 17.82], [3.81, 0.05, 17.88], [3.06, 2.13, 18.27], [0.82, 2.12, 18.29], [3.87, 6.34, 19.02], [0.0, 6.33, 19.04], [0.75, 8.41, 19.44], [3.01, 8.38, 19.49], [6.06, 2.86, 20.25], [3.81, 2.81, 20.28], [0.78, 4.95, 20.62], [3.05, 4.95, 20.62], [6.1, 9.04, 21.51], [3.83, 9.04, 21.51], [0.75, 1.46, 21.85], [3.01, 1.41, 21.88], [6.06, 5.61, 22.64], [3.81, 5.59, 22.7], [3.06, 7.67, 23.09], [0.82, 7.65, 23.11], [3.87, 2.15, 23.84], [0.0, 2.14, 23.86], [0.75, 4.22, 24.25], [3.01, 4.19, 24.31], [6.1, 8.4, 25.07], [3.84, 8.32, 25.09], [0.79, 0.77, 25.44], [3.05, 0.7, 25.38], [0.0, 4.85, 26.34], [3.83, 4.9, 26.31], [0.78, 7.0, 26.67], [3.05, 7.0, 26.8], [0.05, 1.48, 27.45], [3.9, 1.44, 27.36], [3.02, 3.45, 27.79], [0.78, 3.52, 28.06], [3.93, 7.75, 28.79], [0.1, 7.79, 28.66], [0.77, 0.1, 29.11], [2.86, 9.64, 28.51], [6.02, 4.34, 30.03], [3.77, 3.94, 29.82], [0.88, 6.44, 30.24], [2.96, 5.99, 29.63], [5.28, 5.78, 50.6], [3.57, 6.54, 50.43], [0.87, 6.55, 50.44], [2.22, 5.91, 49.77], [2.22, 4.31, 49.58], [5.27, 4.35, 49.33], [0.75, 7.98, 48.83], [3.69, 7.98, 48.83], [2.22, 6.66, 48.27], [5.27, 6.74, 47.95], [5.27, 5.12, 47.82], [3.97, 4.42, 47.14], [0.47, 4.41, 47.14], [2.22, 5.45, 46.62], [5.27, 7.85, 46.05], [3.52, 6.85, 45.46], [0.9, 6.83, 45.46], [2.21, 7.56, 44.77], [2.23, 4.32, 44.73], [5.28, 4.15, 44.39], [0.69, 5.49, 43.83], [3.74, 5.49, 43.83], [2.2, 6.83, 43.27], [5.26, 6.65, 42.94], [5.27, 3.42, 42.9], [3.96, 4.12, 42.2], [0.47, 4.14, 42.2], [2.21, 3.12, 41.61], [5.27, 5.55, 41.08], [3.53, 6.58, 40.49], [0.91, 6.56, 40.49], [2.22, 5.85, 39.79], [2.2, 4.22, 39.76], [5.26, 4.4, 39.42], [0.69, 7.92, 38.86], [3.74, 7.92, 38.86], [2.23, 6.58, 38.3], [5.28, 6.76, 37.96], [5.26, 5.13, 37.93], [3.96, 4.4, 37.23], [0.46, 4.42, 37.23], [2.21, 5.43, 36.62], [5.27, 7.88, 36.06], [3.52, 6.84, 35.55], [0.92, 6.86, 35.56], [2.23, 7.57, 34.85], [2.21, 4.32, 34.77], [5.39, 4.21, 34.41], [0.65, 5.58, 33.89], [3.81, 5.54, 33.89], [2.22, 6.79, 33.37], [5.27, 6.71, 33.14], [5.27, 3.42, 32.96], [3.88, 4.1, 32.43], [0.46, 3.97, 32.07], [2.26, 3.23, 31.9], [5.28, 0.92, 50.6], [3.57, 1.68, 50.43], [0.87, 1.68, 50.44], [2.22, 1.05, 49.77], [2.22, 9.17, 49.58], [5.27, 9.21, 49.33], [0.75, 3.11, 48.83], [3.69, 3.11, 48.83], [2.22, 1.8, 48.27], [5.27, 1.88, 47.95], [5.27, 0.26, 47.82], [3.97, 9.28, 47.14], [0.47, 9.28, 47.14], [2.22, 0.59, 46.62], [5.27, 2.99, 46.05], [3.52, 1.99, 45.46], [0.9, 1.97, 45.46], [2.21, 2.69, 44.77], [2.23, 9.19, 44.73], [5.28, 9.01, 44.39], [0.69, 0.63, 43.83], [3.74, 0.62, 43.83], [2.2, 1.96, 43.27], [5.26, 1.79, 42.94], [5.27, 8.28, 42.9], [3.96, 8.99, 42.2], [0.47, 9.0, 42.2], [2.21, 7.98, 41.61], [5.27, 0.69, 41.08], [3.53, 1.71, 40.49], [0.91, 1.7, 40.49], [2.22, 0.99, 39.79], [2.2, 9.08, 39.76], [5.26, 9.26, 39.42], [0.69, 3.06, 38.86], [3.74, 3.06, 38.86], [2.23, 1.72, 38.3], [5.28, 1.89, 37.96], [5.26, 0.27, 37.93], [3.96, 9.27, 37.23], [0.46, 9.28, 37.23], [2.21, 0.56, 36.61], [5.29, 2.99, 36.06], [3.52, 2.0, 35.52], [0.92, 1.98, 35.54], [2.21, 2.69, 34.83], [2.21, 9.19, 34.79], [5.23, 9.08, 34.44], [0.62, 0.64, 33.85], [3.76, 0.64, 33.83], [2.19, 1.93, 33.33], [5.24, 1.84, 33.13], [5.25, 8.32, 32.94], [3.87, 8.91, 32.27], [0.51, 8.97, 32.33], [2.16, 8.09, 31.9]], "relaxed_positions_A": [[5.86, 2.41, 7.66], [3.78, 2.03, 7.0], [0.77, 4.37, 7.47], [2.85, 3.8, 7.96], [5.82, 8.49, 8.84], [3.76, 8.4, 8.13], [3.04, 0.7, 8.6], [0.78, 0.65, 8.5], [3.89, 5.04, 9.44], [0.02, 4.95, 9.46], [0.86, 6.98, 9.92], [3.12, 7.12, 9.87], [6.07, 1.44, 10.5], [3.8, 1.43, 10.62], [0.76, 3.53, 11.01], [3.04, 3.56, 10.98], [6.1, 7.72, 11.9], [3.85, 7.72, 11.91], [0.75, 0.12, 12.22], [3.01, 0.06, 12.25], [6.06, 4.27, 13.01], [3.81, 4.24, 13.07], [3.06, 6.32, 13.46], [0.82, 6.31, 13.48], [3.87, 0.81, 14.21], [0.0, 0.79, 14.23], [0.75, 2.87, 14.62], [3.01, 2.85, 14.68], [6.06, 7.05, 15.43], [3.81, 7.0, 15.47], [0.78, 9.14, 15.81], [3.05, 9.14, 15.81], [6.1, 3.51, 16.69], [3.83, 3.51, 16.7], [0.75, 5.65, 17.04], [3.01, 5.6, 17.07], [6.06, 0.08, 17.82], [3.81, 0.05, 17.88], [3.06, 2.13, 18.27], [0.82, 2.12, 18.29], [3.87, 6.34, 19.02], [0.0, 6.33, 19.04], [0.75, 8.41, 19.44], [3.01, 8.38, 19.49], [6.06, 2.86, 20.25], [3.81, 2.81, 20.28], [0.78, 4.95, 20.62], [3.05, 4.95, 20.62], [6.1, 9.04, 21.51], [3.83, 9.04, 21.51], [0.75, 1.46, 21.85], [3.01, 1.41, 21.88], [6.06, 5.61, 22.64], [3.81, 5.59, 22.7], [3.06, 7.67, 23.09], [0.82, 7.65, 23.11], [3.87, 2.15, 23.84], [0.0, 2.14, 23.86], [0.75, 4.22, 24.25], [3.01, 4.19, 24.31], [6.08, 8.39, 25.07], [3.83, 8.31, 25.11], [0.79, 0.76, 25.43], [3.04, 0.71, 25.37], [0.0, 4.83, 26.35], [3.83, 4.9, 26.31], [0.78, 6.99, 26.66], [3.04, 6.99, 26.83], [0.05, 1.51, 27.45], [3.91, 1.4, 27.35], [3.02, 3.42, 27.79], [0.77, 3.54, 28.08], [3.94, 7.72, 28.81], [0.11, 7.77, 28.66], [0.78, 0.1, 29.08], [2.87, 9.6, 28.5], [5.98, 4.3, 30.06], [3.76, 3.88, 29.82], [0.88, 6.42, 30.22], [2.96, 5.94, 29.62], [5.25, 5.78, 50.62], [3.55, 6.55, 50.46], [0.85, 6.55, 50.46], [2.2, 5.91, 49.79], [2.2, 4.32, 49.6], [5.25, 4.36, 49.35], [0.73, 7.98, 48.85], [3.66, 7.98, 48.85], [2.2, 6.67, 48.29], [5.25, 6.74, 47.97], [5.25, 5.12, 47.85], [3.94, 4.42, 47.17], [0.45, 4.42, 47.17], [2.2, 5.45, 46.65], [5.25, 7.85, 46.07], [3.5, 6.85, 45.49], [0.88, 6.84, 45.48], [2.19, 7.56, 44.79], [2.21, 4.33, 44.75], [5.26, 4.15, 44.41], [0.66, 5.49, 43.86], [3.72, 5.49, 43.86], [2.18, 6.83, 43.3], [5.23, 6.65, 42.96], [5.25, 3.42, 42.92], [3.94, 4.13, 42.23], [0.45, 4.15, 42.23], [2.19, 3.13, 41.64], [5.24, 5.56, 41.1], [3.5, 6.58, 40.51], [0.89, 6.56, 40.51], [2.2, 5.85, 39.82], [2.18, 4.23, 39.78], [5.23, 4.4, 39.44], [0.66, 7.92, 38.88], [3.72, 7.92, 38.88], [2.2, 6.58, 38.32], [5.26, 6.76, 37.98], [5.24, 5.13, 37.95], [3.93, 4.41, 37.25], [0.44, 4.42, 37.25], [2.19, 5.42, 36.67], [5.25, 7.89, 36.1], [3.51, 6.84, 35.57], [0.9, 6.86, 35.58], [2.21, 7.56, 34.88], [2.18, 4.31, 34.76], [5.36, 4.2, 34.41], [0.62, 5.59, 33.95], [3.78, 5.54, 33.91], [2.19, 6.78, 33.39], [5.25, 6.71, 33.13], [5.24, 3.41, 32.96], [3.86, 4.11, 32.41], [0.41, 3.95, 32.04], [2.22, 3.24, 31.95], [5.25, 0.92, 50.62], [3.55, 1.69, 50.46], [0.85, 1.69, 50.46], [2.2, 1.05, 49.79], [2.2, 9.18, 49.6], [5.25, 9.22, 49.35], [0.73, 3.12, 48.85], [3.66, 3.12, 48.85], [2.2, 1.8, 48.29], [5.25, 1.88, 47.97], [5.25, 0.26, 47.85], [3.94, 9.28, 47.17], [0.45, 9.28, 47.17], [2.2, 0.59, 46.65], [5.25, 2.99, 46.07], [3.5, 1.99, 45.49], [0.88, 1.97, 45.48], [2.19, 2.7, 44.79], [2.21, 9.19, 44.75], [5.26, 9.01, 44.41], [0.66, 0.63, 43.86], [3.72, 0.63, 43.86], [2.18, 1.97, 43.3], [5.23, 1.79, 42.96], [5.25, 8.28, 42.92], [3.94, 8.99, 42.23], [0.45, 9.01, 42.23], [2.19, 7.99, 41.64], [5.24, 0.7, 41.1], [3.5, 1.72, 40.51], [0.89, 1.7, 40.51], [2.2, 0.99, 39.82], [2.18, 9.09, 39.78], [5.23, 9.26, 39.44], [0.66, 3.06, 38.88], [3.72, 3.06, 38.88], [2.2, 1.72, 38.32], [5.26, 1.9, 37.98], [5.24, 0.27, 37.95], [3.93, 9.27, 37.25], [0.44, 9.29, 37.25], [2.19, 0.56, 36.66], [5.26, 3.0, 36.1], [3.5, 2.0, 35.53], [0.89, 1.98, 35.55], [2.19, 2.69, 34.86], [2.19, 9.18, 34.8], [5.2, 9.07, 34.45], [0.6, 0.64, 33.88], [3.73, 0.64, 33.86], [2.16, 1.92, 33.35], [5.21, 1.83, 33.13], [5.22, 8.31, 32.95], [3.85, 8.91, 32.28], [0.48, 8.97, 32.33], [2.13, 8.1, 31.96]], "largest_force_eV_per_A": 0.06}, "run_times": ["structure search with the learned potential PET-MAD and D3 (192 atoms): 647 s on 16 vCPUs (AMD EPYC).", "r²SCAN+rVV10 potentials and edges of a bulk crystal in our DFT code, 2 runs (16 to 28 atoms): 7 to 9 s each on 16 vCPUs (AMD EPYC, Intel Xeon).", "HSE06 band edges of a bulk crystal in our DFT code, 2 runs (16 to 28 atoms): 14 to 26 s each on 16 vCPUs (Intel Xeon).", "r²SCAN+rVV10 relaxation of a slab in our DFT code, 3 runs (80 to 192 atoms): 100 to 1,668 s each on 16 vCPUs (AMD EPYC, Intel Xeon).", "r²SCAN+rVV10 single point of a slab in our DFT code, 3 runs (80 to 192 atoms): 51 to 278 s each on 16 vCPUs (Intel Xeon)."]}